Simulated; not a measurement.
{"property": "local vibrational modes of a defect", "host": "zinc-blende InP", "formula": "InP", "defect": "O on a site of P paired with a vacancy of In", "symbol": "O_P–v_In", "charge": "-2", "space_group_of_the_host": "F-43m", "series": ["Local modes of O on a site of P paired with another defect, in zinc-blende InP", "Local modes of O_P–v_In in zinc-blende InP, by charge", "Local modes of O_P–v_In(-2) across hosts"], "method": "Every value is calculated by DFT, and not measured, in the plane-wave PAW program VASP 6.6.1, and is in the meta-GGA r²SCAN unless it's under another method's name. The cell has 64 sites, on the lattice of r²SCAN in our DFT code, with a shifted 2×2×2 k-mesh, a cutoff of 500 eV and the PAW files In_d, O_GW_new and P_GW. Its charge has a uniform background, and its forces no correction for that. Each run began with a rough one in PBEsol, from neutral atoms, whose mismatch in charge can set off a BRMIX warning there. The form and spin that it starts from were the lowest at this charge in HSE06, in a search of many sites, shapes and spins in our DFT code, on an earlier build, in which this charge is stable for some Fermi levels. That leaves out states whose carrier spreads into the host's bands. Such a search misses a lower form in about 4% of cases. r²SCAN relaxed that start, and moved the light atom (O#1) by ±0.02 Å along three axes. The other force constants began as the perfect supercell's in r²SCAN, with guessed springs for new bonds. Those that a local mode needs were then calculated, by further moves along it, until at least 95% of it lay along calculated moves. That analysis is by our own code. To compare methods, r²SCAN, the screened hybrid HSE06 and the GGAs PBEsol and RPBE were each set to relax the defect in a cell of 64 sites with one k-point, and to move it there along the highest of those modes, up to three (only the highest of a degenerate set), allowing for a small change in their shape. All keep that one lattice. Each method's own would change its values. There is no dispersion term, spin–orbit coupling, temperature or zero-point expansion of the lattice.", "lab_check": "For modes of heavier atoms, r²SCAN passed a check against 45 measured lines in semiconductors, with none in an oxide. It found no mode for one. Its harmonic values of the rest were 2.0% off on average and 9% at worst, and its changes between defects in one host were 8% off, with the right sign in 269 of the 270 that were over 3%. HSE06 was about 2% off, and PBEsol and RPBE 3 to 4% too low. Over both H and heavier atoms, 45 isotope shifts were 4.6% off. Most of the measured lines were read in abstracts, reviews and tables, and no mode in a gap of the host's bands was among them.", "known_error": "No larger cell was tried in this host. In silicon, a cell of this size with this k-mesh mostly gave wavenumbers up to 3% lower than one of 216 sites, and another structure for H beside Pt or Ag. Harder PAW files at 950 eV changed 115 defects' modes by 0.5% on average and 7% at most. Moving every atom changed three defects' by at most 0.2%. A mode near a band's edge can count as local in one cell and not in another, and one can be missed if it's weakly localised, above all in a gap, or if it lies mostly on a displaced neighbour. Under 1,000 cm⁻¹ HSE06's values, which come from its forces, are now and then rough. ", "definitions": "A local mode here lies outside the perfect crystal's phonon bands (over 1% above their top, or in a gap and 2.5% clear of them), and has at least 30% of its kinetic energy on the light atoms and their neighbours. The defect's other atoms may have modes of their own, which are given apart, and only where they were calculated and lie over 2% above the bands. The point group is that of the atoms within about 3 Å of the defect, to 0.05 Å. Modes that it makes degenerate are given as one, at their mean, since the cell's shape and its k-points can split them, and can lower the point group too. Wavenumbers are harmonic unless they're called anharmonic, and are for each element's commonest isotope. Whether a mode shows in infrared absorption or Raman scattering isn't calculated. A light atom's force constants and own wavenumbers are with every other atom held, along its three principal axes, and aren't lines of a spectrum. Its quartiles are those of the wavenumbers among which its kinetic energy along that axis is shared once all atoms move. Inside the host's bands these are rough, since they rest mostly on the perfect crystal's force constants, and are no sharp lines. A small v is a vacancy.", "notes": ["In the run with a net spin of 2 μB the energy stopped changing before the density was self-consistent, so that energy is rough.", "A light atom's bond is 0.9% off that of the search, whose cell had 216 sites, so this cell may be too small for it."], "structure_in_r²SCAN": {"shape": "One O lies 0.61 Å from a 4-fold site of P, with 3 In at 2.19 Å. A 4-fold site of In is empty, 3.17 Å from the O.", "point_group": "C3v", "atoms_Å": {"O#1": "0.000 0.000 0.000", "In#2": "-1.027 1.637 1.027", "In#3": "1.633 -1.030 1.030", "In#4": "-1.028 -1.028 -1.635"}, "largest_force_left_eV/Å": 0.008}, "electrons_in_r²SCAN": {"net_spin_μB": 0, "least_gap_within_one_spin_at_the_k_point_eV": 1.17, "energies_of_other_net_spins_above_it_unrelaxed_with_64_sites_and_one_k_point_eV": {"2 μB": 1.45}}, "top_of_the_host's_phonon_bands_in_r²SCAN": "341 cm⁻¹, from the force constants of a perfect cell of 216 sites. Those lack the long-range field of the longest longitudinal optical waves, which may lie higher, or in a gap. Without that field a gap among the optical bands can also close, and a mode in it then isn't listed.", "local_modes": [{"r²SCAN_wavenumber_cm⁻¹": 413, "degeneracy": 2, "split_in_this_cell_into_cm⁻¹": [413, 413], "lies": "21% above the host's phonon bands", "shares_of_its_kinetic_energy": {"O#1": 0.92}, "isotopes_in_r²SCAN": [{"change": "¹⁸O in place of ¹⁶O at O#1", "wavenumber_cm⁻¹": 391, "shift_cm⁻¹": -21.6}], "by_method_with_64_sites_and_one_k_point_cm⁻¹": {"r²SCAN": 419, "HSE06": 423, "PBEsol": 400, "RPBE": 403}, "methods'_range_as_%_of_their_mean": 5.8}, {"r²SCAN_wavenumber_cm⁻¹": 226, "degeneracy": 1, "lies": "in the gap between the host's phonon bands, from 179 to 295 cm⁻¹", "shares_of_its_kinetic_energy": {"O#1": 0.82, "In#2": 0.04, "In#3": 0.04, "In#4": 0.04}, "moves_for_a_longest_of_1": {"O#1": "0.58 0.58 -0.58", "In#2": "-0.06 0.02 0.06", "In#3": "0.02 -0.06 0.06", "In#4": "-0.06 -0.06 -0.02"}, "changes_of_bonds_with_those_moves": {"O#1–In#2": 0.18, "O#1–In#3": 0.18, "O#1–In#4": 0.18}, "direction_of_O#1's_move": "0° from a ⟨111⟩ direction", "isotopes_in_r²SCAN": [{"change": "¹⁸O in place of ¹⁶O at O#1", "wavenumber_cm⁻¹": 216, "shift_cm⁻¹": -10.5}], "by_method_with_64_sites_and_one_k_point_cm⁻¹": {"r²SCAN": 237, "HSE06": 245, "PBEsol": 201, "RPBE": 219}, "methods'_range_as_%_of_their_mean": 19.1}], "light_atoms_in_r²SCAN": [{"atom": "O#1", "neighbours_Å": {"In#2": 2.188, "In#3": 2.188, "In#4": 2.188}, "principal_axes": [{"axis": "0.79 -0.56 0.24", "force_constant_eV/Å²": 9.45, "own_wavenumber_cm⁻¹": 401, "quartiles_cm⁻¹": [410, 410, 410]}, {"axis": "0.19 0.59 0.78", "force_constant_eV/Å²": 9.43, "own_wavenumber_cm⁻¹": 400, "quartiles_cm⁻¹": [410, 410, 410]}, {"axis": "0.58 0.58 -0.58", "force_constant_eV/Å²": 2.82, "own_wavenumber_cm⁻¹": 219, "quartiles_cm⁻¹": [230, 230, 230]}]}], "bonds_by_method_with_64_sites_and_one_k_point_Å": {"mean from O#1 to In#2, In#3 and In#4": {"r²SCAN": 2.188, "HSE06": 2.187, "PBEsol": 2.19, "RPBE": 2.207}}, "host_crystal": {"primitive_cell_Å": ["2.9534 -2.9534 0.0000", "-2.9534 0.0000 -2.9533", "2.9534 2.9534 0.0000"], "supercell_matrices": {"64 sites": [[-2, -4, -2], [-2, 0, 2], [-2, 0, -2]]}}, "run_times": ["r²SCAN relaxation, force constants and local modes, in VASP, in the small cell, on a 2×2×2 k-mesh (63 atoms): 4,405 s on 32 vCPUs (AMD EPYC).", "r²SCAN relaxation and displacements, in VASP, in the small cell (63 atoms): 1,022 s on 16 vCPUs (AMD EPYC).", "HSE06 relaxation and displacements, in VASP, in the small cell (63 atoms): 2,031 s on 32 vCPUs (AMD EPYC).", "PBEsol relaxation and displacements, in VASP, in the small cell (63 atoms): 560 s on 16 vCPUs (AMD EPYC).", "RPBE relaxation and displacements, in VASP, in the small cell (63 atoms): 662 s on 16 vCPUs (AMD EPYC).", "r²SCAN single point at another spin, in VASP, in the small cell (63 atoms): 456 s on 16 vCPUs (Intel Xeon)."]}